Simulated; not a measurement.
{"formula": "Rb2Ta3S6", "space_group": "Cmc2_1", "property": "orbital make-up of the electronic states", "method": {"name": "r²SCAN, with Löwdin's projections of the states", "program": "our DFT code", "known_error": "In our tests on 61 crystals, our DFT code and VASP agreed within 0.05 eV on a centre and 1 point on a share nine times in ten, but another choice of orbitals often changes a share by 10 to 60% of itself, and typically moves a centre by 0.1 eV, or by 0.3 for an early metal's d and 0.7 for a metal's p."}, "notes": ["Our DFT code projects the states on free atoms' orbitals, made orthogonal by Löwdin's method, and our own script averages over energy, so counts and shares are approximate.", "A shell's centre is the mean energy of the middle 80% of its filled states, over all its element's atoms, and its marks are the means around their 10% and 90% points. Its count includes its share of the bonds, so a formally empty shell has one too.", "Energies are from the Fermi level, and states are counted down to −17 eV. A shell may have gaps between its marks, so its centre is a mean and needn't be a level. Weight in a distant band can pull a mark far out, and the centre too.", "Densities of states are of both spins, and are converged to about 5%, except beside narrow peaks and in dips. Those at the Fermi level are averaged over about 0.1 eV, so beside a steep edge they take in its tail.", "The empty d shell of Rb isn't projected on, though those of Ca, Sr and Ba are. So the other atoms' figures take in part of that weight, and can read up to about a fifth higher than they would beside one of those three.", "The rest of the states lies in shells that aren't named, such as most elements' outer s, or in no orbital, as between the atoms. Most metals' empty p shells aren't projected on, so their neighbours' counts and shares take in part of that weight.", "These states are calculated without spin–orbit coupling, which would split Rb 4p and Ta 5d."], "structure": {"cell": {"a": 3.428, "b": 17.485, "c": 16.424}, "sites": [["Rb", "4a", 0, 0.0474, 0], ["Rb", "4a", 0, 0.2896, 0.0038], ["Ta", "4a", 0, 0.0561, 0.2505], ["Ta", "4a", 0, 0.2774, 0.7508], ["Ta", "4a", 0, 0.3894, 0.2545], ["S", "4a", 0, 0.1639, 0.6611], ["S", "4a", 0, 0.1675, 0.1565], ["S", "4a", 0, 0.167, 0.3432], ["S", "4a", 0, 0.1673, 0.8474], ["S", "4a", 0, 0.4969, 0.8447], ["S", "4a", 0, 0.4991, 0.1588]], "relaxed_in": "r²SCAN", "starting_structure": "a guess, made by putting other elements into another crystal's structure, and relaxing or resizing it with learned potentials"}, "values": {"filled_shells": {"Rb 4p": {"electrons_per_atom": 6.0, "centre_eV": -12.4, "lower_mark_eV": -13.2, "upper_mark_eV": -12.1}, "Ta 5d": {"electrons_per_atom": 3.9, "centre_eV": null, "lower_mark_eV": null, "upper_mark_eV": -0.4}, "S 3p": {"electrons_per_atom": 4.6, "centre_eV": -3.95, "lower_mark_eV": -5.9, "upper_mark_eV": -2.4}}, "states_at_the_fermi_level_per_eV_per_atom": 0.29, "mean_states_per_eV_per_atom_in_ranges_from_the_fermi_level": {"−1.5 to 0 eV": 0.3, "−0.3 to 0 eV": 0.33, "0 to 0.3 eV": 0.24, "0 to 1.5 eV": 0.061}, "shares_at_the_fermi_level_percent": {"Ta 5d": 77, "S 3p": 15, "the rest": 8}, "states_at_the_fermi_level_per_eV_per_atom_of_its_element": {"Ta 5d": 0.82, "S 3p": 0.078}}, "ground_state": {"method": "r²SCAN", "program": "our DFT code", "energy_above_hull_meV_per_atom": 0, "magnetic_order": "none"}, "notes_on_the_results": {"notes": ["Part of Ta 5d lies far down, among the s bands, which pull its lower mark down to −9.6 eV, and can pull its centre too, which comes out at −3.22 eV, so neither is given as a value.", "Within 1.5 eV of the Fermi level the density of states, per eV and atom and averaged over about 0.1 eV, is highest (0.80) at −0.55 eV. It stays above half of that from −0.83 to −0.28 eV. Unaveraged, it is under 0.002, as in a gap or a very light band, from about −2.02 to −0.92 eV.", "The remaining notes are on the crystal's structure and ground state.", "The crystal's relaxation began in space group Cc with 22 atoms in the primitive cell, and ended within 0.03 Å of the higher symmetry of space group Cmc2_1.", "The ground state's Fermi level lies about 0.7 eV below a gap of about 1.0 eV, with 2 holes between them for every 22 atoms."]}, "run_times": {"this_property": ["Our DFT code, r²SCAN single point with density of states (22 atoms, 363 k-points, 1,600-point k-mesh for the density of states): 13 min on 16 vCPUs (Intel Xeon)."]}}